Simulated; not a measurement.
{"series": "Diffusion of Rh along the Σ3 (111)[1-10] symmetric tilt boundary of metals", "what_changes": "the host", "about": "These values are gathered from the members' own records, and the series may have further members that aren't given here. A pair of members is compared in the methods that have both. The methods disagree on it if two put it in opposite orders, each by more than any stated margin, and it's otherwise too close to tell if one is within that margin. Signs are counted likewise. A percentage is null where the mean size is within the margin. Agreement between methods doesn't show that they're right.", "quantities": [{"quantity": "activation energy in the easiest direction, in eV", "methods_and_checks": ["r²SCAN forms and saddles in the DFT code, from a learned potential's search, with the other methods as single points on those structures, scaled to their own lattices. They're at 0 K, with one defect in a small periodic cell. Each activation energy counts from the lowest state in its own cell, so a boundary that binds the mover can have a higher one than the crystal and still carry more. H, B, C, N and O were made to travel only as interstitials. This sort missed its lab check, of activation energies in metals. Differences between guests in one metal were off by 0.41 eV, or 148% of their measured size. Differences between metals' self-diffusion were off by 0.50 eV, or 54% of their measured size. Most guests' measurements are of the triple product, which includes segregation, and were compared with the route's top over the guest in the perfect crystal. The median of three of our higher-energy boundaries stood for a polycrystal. Each was taken in its easiest direction, though a real polycrystal needs the harder ones too."], "members": [{"member": "Cu (fcc)", "r²SCAN": 2.31, "PBEsol": 2.42, "RPBE": 2.05}, {"member": "Mo (bcc)", "r²SCAN": 1.92, "PBEsol": 2.02, "RPBE": 1.79}], "agreement": {"margin": 0.05, "all methods": {"on_each_member's_sign": {"agree": 2, "disagree": 0}, "on_each_pair's_order": {"agree": 1, "disagree": 0}}, "PBEsol against r²SCAN": {"on_each_member's_sign": {"agree": 2, "disagree": 0}, "on_each_pair's_order": {"agree": 1, "disagree": 0}, "mean_difference": 0.105, "mean_absolute_difference_as_percent_of_the_mean_size": 5.0, "mean_absolute_difference_in_changes_between_members_as_percent_of_their_mean_size": 2.6}, "RPBE against r²SCAN": {"on_each_member's_sign": {"agree": 2, "disagree": 0}, "on_each_pair's_order": {"agree": 1, "disagree": 0}, "mean_difference": -0.195, "mean_absolute_difference_as_percent_of_the_mean_size": 9.2, "mean_absolute_difference_in_changes_between_members_as_percent_of_their_mean_size": 33.3}}}, {"quantity": "segregation energy of the lowest state, in eV (negative where it's bound)", "methods_and_checks": ["r²SCAN forms and saddles in the DFT code, from a learned potential's search, with the other methods as single points on those structures, scaled to their own lattices. They're at 0 K, with one defect in a small periodic cell. Each activation energy counts from the lowest state in its own cell, so a boundary that binds the mover can have a higher one than the crystal and still carry more. H, B, C, N and O were made to travel only as interstitials. This sort missed its lab check, of activation energies in metals. Differences between guests in one metal were off by 0.41 eV, or 148% of their measured size. Differences between metals' self-diffusion were off by 0.50 eV, or 54% of their measured size. Most guests' measurements are of the triple product, which includes segregation, and were compared with the route's top over the guest in the perfect crystal. The median of three of our higher-energy boundaries stood for a polycrystal. Each was taken in its easiest direction, though a real polycrystal needs the harder ones too."], "members": [{"member": "Cu (fcc)", "r²SCAN": 0.02, "PBEsol": 0.03, "RPBE": 0.01}, {"member": "Mo (bcc)", "r²SCAN": -1.38, "PBEsol": -1.3, "RPBE": -1.24}], "agreement": {"margin": 0.05, "all methods": {"on_each_member's_sign": {"agree": 1, "disagree": 0, "too_close_to_tell": 1}, "on_each_pair's_order": {"agree": 1, "disagree": 0}}, "PBEsol against r²SCAN": {"on_each_member's_sign": {"agree": 1, "disagree": 0, "too_close_to_tell": 1}, "on_each_pair's_order": {"agree": 1, "disagree": 0}, "mean_difference": 0.045, "mean_absolute_difference_as_percent_of_the_mean_size": 6.4, "mean_absolute_difference_in_changes_between_members_as_percent_of_their_mean_size": 5.0}, "RPBE against r²SCAN": {"on_each_member's_sign": {"agree": 1, "disagree": 0, "too_close_to_tell": 1}, "on_each_pair's_order": {"agree": 1, "disagree": 0}, "mean_difference": 0.065, "mean_absolute_difference_as_percent_of_the_mean_size": 10.7, "mean_absolute_difference_in_changes_between_members_as_percent_of_their_mean_size": 10.7}}}, {"quantity": "activation energy in the easiest direction less the perfect crystal's, in eV", "methods_and_checks": ["r²SCAN forms and saddles in the DFT code, from a learned potential's search, with the other methods as single points on those structures, scaled to their own lattices. They're at 0 K, with one defect in a small periodic cell. Each activation energy counts from the lowest state in its own cell, so a boundary that binds the mover can have a higher one than the crystal and still carry more. H, B, C, N and O were made to travel only as interstitials. This sort missed its lab check, of activation energies in metals. Differences between guests in one metal were off by 0.41 eV, or 148% of their measured size. Differences between metals' self-diffusion were off by 0.50 eV, or 54% of their measured size. Most guests' measurements are of the triple product, which includes segregation, and were compared with the route's top over the guest in the perfect crystal. The median of three of our higher-energy boundaries stood for a polycrystal. Each was taken in its easiest direction, though a real polycrystal needs the harder ones too."], "members": [{"member": "Cu (fcc)", "r²SCAN": -0.07, "PBEsol": -0.07, "RPBE": -0.06}, {"member": "Mo (bcc)", "r²SCAN": -1.96, "PBEsol": -1.68, "RPBE": -1.67}], "agreement": {"margin": 0.05, "all methods": {"on_each_member's_sign": {"agree": 2, "disagree": 0}, "on_each_pair's_order": {"agree": 1, "disagree": 0}}, "PBEsol against r²SCAN": {"on_each_member's_sign": {"agree": 2, "disagree": 0}, "on_each_pair's_order": {"agree": 1, "disagree": 0}, "mean_difference": 0.14, "mean_absolute_difference_as_percent_of_the_mean_size": 13.8, "mean_absolute_difference_in_changes_between_members_as_percent_of_their_mean_size": 14.8}, "RPBE against r²SCAN": {"on_each_member's_sign": {"agree": 2, "disagree": 0}, "on_each_pair's_order": {"agree": 1, "disagree": 0}, "mean_difference": 0.15, "mean_absolute_difference_as_percent_of_the_mean_size": 14.8, "mean_absolute_difference_in_changes_between_members_as_percent_of_their_mean_size": 14.8}}}, {"quantity": "activation energy of that mover's dilute flux in the easiest direction less the perfect crystal's, in eV (with the segregation energy counted)", "methods_and_checks": ["r²SCAN forms and saddles in the DFT code, from a learned potential's search, with the other methods as single points on those structures, scaled to their own lattices. They're at 0 K, with one defect in a small periodic cell. Each activation energy counts from the lowest state in its own cell, so a boundary that binds the mover can have a higher one than the crystal and still carry more. H, B, C, N and O were made to travel only as interstitials. This sort missed its lab check, of activation energies in metals. Differences between guests in one metal were off by 0.41 eV, or 148% of their measured size. Differences between metals' self-diffusion were off by 0.50 eV, or 54% of their measured size. Most guests' measurements are of the triple product, which includes segregation, and were compared with the route's top over the guest in the perfect crystal. The median of three of our higher-energy boundaries stood for a polycrystal. Each was taken in its easiest direction, though a real polycrystal needs the harder ones too."], "members": [{"member": "Cu (fcc)", "r²SCAN": -0.05, "PBEsol": -0.05, "RPBE": -0.05}, {"member": "Mo (bcc)", "r²SCAN": -3.34, "PBEsol": -2.98, "RPBE": -2.9}], "agreement": {"margin": 0.05, "all methods": {"on_each_member's_sign": {"agree": 1, "disagree": 0, "too_close_to_tell": 1}, "on_each_pair's_order": {"agree": 1, "disagree": 0}}, "PBEsol against r²SCAN": {"on_each_member's_sign": {"agree": 1, "disagree": 0, "too_close_to_tell": 1}, "on_each_pair's_order": {"agree": 1, "disagree": 0}, "mean_difference": 0.18, "mean_absolute_difference_as_percent_of_the_mean_size": 10.6, "mean_absolute_difference_in_changes_between_members_as_percent_of_their_mean_size": 10.9}, "RPBE against r²SCAN": {"on_each_member's_sign": {"agree": 1, "disagree": 0, "too_close_to_tell": 1}, "on_each_pair's_order": {"agree": 1, "disagree": 0}, "mean_difference": 0.22, "mean_absolute_difference_as_percent_of_the_mean_size": 13.0, "mean_absolute_difference_in_changes_between_members_as_percent_of_their_mean_size": 13.4}}}]}